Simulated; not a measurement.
{"property": "local vibrational modes of a defect", "host": "silicon", "formula": "Si", "defect": "Be on a site of Si", "symbol": "Be_Si", "charge": "-2", "space_group_of_the_host": "Fd-3m", "series": ["Local modes of an atom on a site of Si in silicon", "Local modes of Be_Si in silicon, by charge", "Local modes of Be_Si(-2) across hosts"], "method": "Every value is calculated by DFT, and not measured, in the plane-wave PAW program VASP 6.6.1, and is in the meta-GGA r²SCAN unless it's under another method's name. The cell has 216 sites, on the lattice of r²SCAN in our DFT code, with one mean-value k-point, a cutoff of 500 eV and the PAW files Be and Si. Its charge has a uniform background, and its forces no correction for that. Each run began with a rough one in PBEsol, from neutral atoms, whose mismatch in charge can set off a BRMIX warning there. The form and spin that it starts from were the lowest at this charge in HSE06, in a search of many sites, shapes and spins in our DFT code, in which this charge is stable for some Fermi levels. That leaves out states whose carrier spreads into the host's bands. Such a search misses a lower form in about 4% of cases. r²SCAN relaxed that start, and moved the light atom (Be#1) by ±0.02 Å along three axes. The other force constants began as the perfect supercell's in r²SCAN, with guessed springs for new bonds. Those that a local mode needs were then calculated, by further moves along it, until at least 95% of it lay along calculated moves. That analysis is by our own code. To compare methods, r²SCAN, the screened hybrid HSE06 and the GGAs PBEsol and RPBE were each set to relax the defect in a cell of 64 sites with one k-point, and to move it there along the highest of those modes, up to three (only the highest of a degenerate set), allowing for a small change in their shape. All keep that one lattice. Each method's own would change its values. There is no dispersion term, spin–orbit coupling, temperature or zero-point expansion of the lattice.", "lab_check": "For modes of heavier atoms, r²SCAN passed a check against 45 measured lines in semiconductors, with none in an oxide. It found no mode for one. Its harmonic values of the rest were 2.0% off on average and 9% at worst, and its changes between defects in one host were 8% off, with the right sign in 269 of the 270 that were over 3%. HSE06 was about 2% off, and PBEsol and RPBE 3 to 4% too low. Over both H and heavier atoms, 45 isotope shifts were 4.6% off. Most of the measured lines were read in abstracts, reviews and tables, and no mode in a gap of the host's bands was among them.", "known_error": "In four defects in silicon, a 2×2×2 k-mesh changed the local modes in this cell by at most 1.3%. But it changed the two of H beside Pt by 6% and 25%, and H beside Ag didn't converge on it, so a defect with a deep level and a soft bond can be much further off. Harder PAW files at 950 eV changed 115 defects' modes by 0.5% on average and 7% at most. Moving every atom changed three defects' by at most 0.2%. A mode near a band's edge can count as local in one cell and not in another, and one can be missed if it's weakly localised, above all in a gap, or if it lies mostly on a displaced neighbour. Under 1,000 cm⁻¹ HSE06's values, which come from its forces, are now and then rough. ", "definitions": "A local mode here lies outside the perfect crystal's phonon bands (over 1% above their top, or in a gap and 2.5% clear of them), and has at least 30% of its kinetic energy on the light atoms and their neighbours. The defect's other atoms may have modes of their own, which are given apart, and only where they were calculated and lie over 2% above the bands. The point group is that of the atoms within about 3 Å of the defect, to 0.05 Å. Modes that it makes degenerate are given as one, at their mean, since the cell's shape and its k-points can split them, and can lower the point group too. Wavenumbers are harmonic unless they're called anharmonic, and are for each element's commonest isotope. Whether a mode shows in infrared absorption or Raman scattering isn't calculated. A light atom's force constants and own wavenumbers are with every other atom held, along its three principal axes, and aren't lines of a spectrum. Its quartiles are those of the wavenumbers among which its kinetic energy along that axis is shared once all atoms move. Inside the host's bands these are rough, since they rest mostly on the perfect crystal's force constants, and are no sharp lines. A small v is a vacancy.", "structure_in_r²SCAN": {"shape": "One Be lies on a 4-fold site of Si, with 4 Si at 2.21 Å.", "point_group": "Td", "atoms_Å": {"Be#1": "0.000 0.000 0.000", "Si#2": "-1.269 1.287 1.269", "Si#3": "-1.269 -1.269 -1.288", "Si#4": "1.287 -1.269 1.269", "Si#5": "1.278 1.278 -1.276"}, "largest_force_left_eV/Å": 0.007}, "electrons_in_r²SCAN": {"net_spin_μB": 0, "least_gap_within_one_spin_at_the_k_point_eV": 0.95, "energies_of_other_net_spins_above_it_unrelaxed_with_64_sites_and_one_k_point_eV": {"2 μB": 1.12}}, "top_of_the_host's_phonon_bands_in_r²SCAN": "519 cm⁻¹, from the force constants of a perfect cell of 216 sites.", "local_modes": [{"r²SCAN_wavenumber_cm⁻¹": 589, "degeneracy": 3, "split_in_this_cell_into_cm⁻¹": [593, 592, 582], "lies": "13% above the host's phonon bands", "shares_of_its_kinetic_energy": {"Be#1": 0.78, "Si#5": 0.05, "Si#3": 0.05, "Si#2": 0.05, "Si#4": 0.05}, "by_method_with_64_sites_and_one_k_point_cm⁻¹": {"r²SCAN": 603, "HSE06": 611, "PBEsol": 610, "RPBE": 615}, "methods'_range_as_%_of_their_mean": 1.9}], "light_atoms_in_r²SCAN": [{"atom": "Be#1", "neighbours_Å": {"Si#2": 2.208, "Si#4": 2.209, "Si#3": 2.209, "Si#5": 2.213}, "principal_axes": [{"axis": "0.66 -0.74 -0.11", "force_constant_eV/Å²": 9.72, "own_wavenumber_cm⁻¹": 542, "quartiles_cm⁻¹": [590, 590, 590]}, {"axis": "0.49 0.32 0.81", "force_constant_eV/Å²": 9.71, "own_wavenumber_cm⁻¹": 541, "quartiles_cm⁻¹": [590, 590, 590]}, {"axis": "0.57 0.59 -0.58", "force_constant_eV/Å²": 9.34, "own_wavenumber_cm⁻¹": 531, "quartiles_cm⁻¹": [580, 580, 580]}]}], "bonds_by_method_with_64_sites_and_one_k_point_Å": {"mean from Be#1 to Si#2, Si#4, Si#3 and Si#5": {"r²SCAN": 2.213, "HSE06": 2.211, "PBEsol": 2.197, "RPBE": 2.198}}, "host_crystal": {"primitive_cell_Å": ["0.0000 2.7221 -2.7221", "-2.7221 -2.7221 0.0000", "0.0000 2.7221 2.7221"], "supercell_matrices": {"216 sites": [[-3, -6, -3], [-3, 0, 3], [-3, 0, -3]], "64 sites": [[-2, -4, -2], [-2, 0, 2], [-2, 0, -2]]}}, "run_times": ["r²SCAN relaxation, force constants and local modes, in VASP, in the main cell (216 atoms): 2,045 s on 32 vCPUs (AMD EPYC).", "r²SCAN relaxation and displacements, in VASP, in the small cell (64 atoms): 150 s on 16 vCPUs (AMD EPYC).", "HSE06 relaxation and displacements, in VASP, in the small cell (64 atoms): 277 s on 16 vCPUs (AMD EPYC).", "PBEsol relaxation and displacements, in VASP, in the small cell (64 atoms): 72 s on 16 vCPUs (Intel Xeon).", "RPBE relaxation and displacements, in VASP, in the small cell (64 atoms): 100 s on 16 vCPUs (AMD EPYC).", "r²SCAN single point at another spin, in VASP, in the small cell (64 atoms): 51 s on 16 vCPUs (AMD EPYC)."]}